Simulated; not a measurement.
{"property": "how strain changes a point defect's energies", "host": "rutile SnO2", "formula": "SnO2", "defect": "Zr on a site of Sn", "symbol": "Zr_Sn", "method": "Plane-wave PAW DFT, in a supercell of 120 sites with one k-point away from Γ, Gaussian smearing of 0.01 eV and no symmetry, at 0 K and without vibrations, dispersion or spin–orbit coupling. Each charge starts from its own lowest site, structure and spin, which a search of many sites, rebonded shapes and random moves had found in r²SCAN and HSE06, without strain. HSE06 relaxed the atoms to 0.005 eV/Å without strain, and to 0.01 at each strain of the series. DD-r²SCAN and r²SCAN each moved the atoms again, without strain. Each method has its own lattice and elastic constants, and its cutoff's middle is 510 eV in HSE06, 570 eV in DD-r²SCAN and 570 eV in r²SCAN. DD-r²SCAN is a dielectric-dependent global hybrid on r²SCAN, whose 24.3% of exact exchange is the inverse of r²SCAN's optical permittivity. G₀W₀ gives only the slope of the host's gap, on r²SCAN's orbitals and lattice and among 4×4×4 k-points, and warned that its gap or screening isn't converged. Each relaxed cell was searched for lower electronic states. A strained one starts from the unstrained structure and magnetic order, so another form may come lower under strain. Dipoles come from the stress less the perfect supercell's, averaged over the defect's own symmetry.", "known_error": "Against measurements, and as a share of their mean size, HSE06 missed the volumes of 12 dopants in Si, Ge, GaAs and diamond by 20% on average, the pressure shifts of 16 levels in Si, Ge, GaAs and InP by 19%, and the traceless dipoles of 6 defects in Si and diamond by 26%, with every clear sign right. Most of those levels' shifts are largely the band's own. No other host was checked, and so no oxide or nitride.", "definitions": "Strain and stress are positive in tension. The conventional cell's a lies along x and its b in the plane of x and y, and tensors are listed as xx, yy, zz, yz, xz and xy. The elastic dipole is minus the formation energy's slope in the strain, with the atoms' chemical potentials fixed. The relaxation volume is that energy's slope in the pressure, where 1 Å³ is 6.24 meV/GPa. It's the crystal's change of volume at a fixed number of sites. An atom's listed neighbours are only its nearest, and may leave out bonds that are over about a tenth longer. Under biaxial strain the crystal is a film on the named plane with a free face, and under uniaxial stress a bar along the named direction with free sides, both by linear elasticity. The values hold only for the printed form and its copies under the host's symmetry. Any form on an unlike site or along an unlike bond wasn't strained, though it can lie close in energy and have slopes of the other sign.", "notes": [], "host_crystal": {"space_group": "P4_2/mnm", "a_b_c_Å": {"HSE06": [4.755, 4.755, 3.188], "DD-r²SCAN": [4.721, 4.721, 3.172], "r²SCAN": [4.76, 4.76, 3.201]}, "volume_per_atom_Å3": {"HSE06": 12.01, "DD-r²SCAN": 11.78, "r²SCAN": 12.08}, "bulk_modulus_GPa": {"HSE06": 206, "DD-r²SCAN": 227, "r²SCAN": 203}, "elastic_constants_in_HSE06_GPa": {"C11": 259, "C12": 173, "C13": 155, "C33": 454, "C44": 101, "C66": 206}, "band_gap_eV": {"HSE06": 2.94, "DD-r²SCAN": 4.32, "r²SCAN": 1.78}, "gap_under_pressure_meV_per_GPa": {"HSE06": 55.0, "DD-r²SCAN": 53.7, "r²SCAN": 53.5, "G₀W₀": 69.0}}, "states": [{"charge": 0, "net_spin_μB": 0, "structure_in_HSE06": {"point_group_within_0.1_Å": "mmm", "in_words": "One Zr has 6 O at 2.09 Å, and lies on a site of Sn, which in the perfect crystal has 6 neighbours at a mean 2.06 Å.", "nearest_atoms_Å": ["Zr 0.00 0.00 0.00", "O -1.48 -1.48 0.00", "O -0.93 0.93 1.62", "O 0.93 -0.93 -1.62", "O 0.93 -0.93 1.62", "O 1.48 1.48 0.00", "O -0.93 0.93 -1.62"]}, "Bader_charges_and_volumes_in_HSE06": "Zr +2.78 e and 9.8 Å³; the perfect host's O -1.32 e and 13.1 Å³; the perfect host's Sn +2.64 e and 9.8 Å³", "elastic_dipole_eV": {"HSE06": [3.1, 3.1, 4.1, 0.0, 0.0, 0.8], "DD-r²SCAN": [3.9, 3.9, 5.1, 0.0, 0.0, 0.9], "r²SCAN": [3.2, 3.2, 4.1, 0.0, 0.0, 0.9]}, "relaxation_volume_Å3": {"HSE06": 2.5, "DD-r²SCAN": 2.9, "r²SCAN": 2.7}, "slopes_of_the_formation_energy": {"meV_per_%_of_biaxial_strain": {"(0 0 1)": {"HSE06": -33, "DD-r²SCAN": -43, "r²SCAN": -36}}, "meV_per_%_of_strain_under_uniaxial_stress": {"[1 0 0]": {"HSE06": -7, "DD-r²SCAN": -9, "r²SCAN": -7}}}}], "agreement_of_the_methods": "Each of the defect's volumes and slopes has 3 methods. Of the 3 that aren't close to zero, they agree on every sign, and their range is a median 20% of the largest size.", "series_in_HSE06": {"hydrostatic_pressure": {"volume_change_%": [-1.5, 0.0, 1.5], "pressure_GPa": [3.22, 0.0, -2.96], "band_gap_eV": [3.117, 2.944, 2.778], "charge_0": {"change_in_formation_energy_meV": [50, 0, -47], "mean_distance_from_Zr_to_its_6_nearest_O_Å": [2.079, 2.087, 2.096]}}, "biaxial_strain_on_(0 0 1)": {"strain_%": [-2.0, -1.0, 0.0, 1.0, 2.0], "stress_GPa": [-6.99, -3.38, 0.0, 3.14, 6.02], "volume_change_per_unit_strain": 1.32, "band_gap_eV": [3.184, 3.058, 2.944, 2.844, 2.76], "charge_0": {"change_in_formation_energy_meV": [75, 35, 0, -31, -56], "mean_distance_from_Zr_to_its_6_nearest_O_Å": [2.076, 2.082, 2.087, 2.093, 2.099]}}, "uniaxial_stress_along_[1 0 0]": {"strain_%": [-1.0, 0.0, 1.0], "stress_GPa": [-1.34, 0.0, 1.36], "volume_change_per_unit_strain": 0.27, "band_gap_eV": [2.968, 2.944, 2.923], "charge_0": {"change_in_formation_energy_meV": [7, 0, -7], "mean_distance_from_Zr_to_its_6_nearest_O_Å": [2.086, 2.087, 2.089]}}}, "run_times": ["HSE06 relaxation and search for lower states of the perfect supercell, in the DFT code (120 atoms): 27 s on one H200.", "HSE06 relaxation and search for lower states, in the DFT code (120 atoms): 41 s on one H100.", "HSE06 relaxations and searches for lower states under strain of the perfect supercell, in the DFT code, 2 runs (120 atoms): 42 to 43 s each on one H200.", "HSE06 relaxations and searches for lower states under strain of the perfect supercell, in the DFT code (120 atoms): 67 s on one H100.", "HSE06 relaxations and searches for lower states under strain, in the DFT code (120 atoms): 132 s on one H100.", "DD-r²SCAN relaxation and search for lower states of the perfect supercell, in the DFT code (120 atoms): 31 s on one H200.", "DD-r²SCAN relaxation and search for lower states, in the DFT code (120 atoms): 1,058 s on 16 vCPUs (Intel Xeon).", "r²SCAN relaxation and search for lower states of the perfect supercell, in the DFT code (120 atoms): 69 s on 8 vCPUs (AMD EPYC).", "r²SCAN relaxation and search for lower states, in the DFT code (120 atoms): 137 s on 8 vCPUs (Intel Xeon)."]}